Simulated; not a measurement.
{"material": "Pm-3m Ca₃PN(110) on F-43m ZnSe(110)", "family": "junctions of semiconductors and insulators", "design": {"substrate": "ZnSe", "film": "Ca3PN", "fit": 1}, "method": "One abrupt interface between two stoichiometric slabs in vacuum, at 0 K, with the film strained to the substrate. Indices are on the axes of each space group's standard setting. Each crystal was relaxed beforehand in r²SCAN+rVV10 in VASP. The learned potential PET-MAD ranked its faces and endings, and with D3 chose the arrangement, and but for magnetic metals and some other magnets set the film's thinning and inner displacements and each slab's far face, which DFT holds as they are. r²SCAN+rVV10 in our DFT code (PAW, 480 eV, dipole correction) relaxed up to 6 Å on each side of the interface, and the same atoms of each slab alone, for up to three pairs of endings. The values are those of the pair with the highest work of separation less the cost of its two cuts, which is the potential's less what the bare slabs gain in DFT. Band edges are those of the unstrained bulk crystals in HSE06, plus any spin–orbit shift from r²SCAN in VASP, lined up by the atoms' potentials in each slab's middle, and followed to the interface along any field there.", "check_against_measurements": {"summary": "The valence offsets were compared with published measurements on 103 pairs, whatever face was measured, and the conduction offsets on 40, many of them derived from measured gaps. They were 0.91 and 0.93 eV off (root mean square). Half of the valence offsets were within 0.38 eV, but 19 missed by over 1 eV, and the worst by 3.9 eV. Sorted afterwards, those with a face that is said to be made neutral by a partly filled plane, or with a warning of a field, did no better than predicting no change, and those with a gap of over 6 eV were about 1.2 eV off. The work and the dipole are unchecked. About a fifth of the library was added after this comparison: most of its magnets, ordered alloys and semimetals, every crystal of over 24 atoms, and those with Pr, Nd or a noble gas.", "properties": {"valence offset": {"bar": "missed, with a mean error in a change of 0.92 eV, against a bar of 0.35 and 1.76 for predicting no change", "least_change_taken_as_resolved": "0.95 eV"}, "conduction offset": {"bar": "missed, with a mean error in a change of 0.70 eV, against a bar of 0.35 and 1.42 for predicting no change", "least_change_taken_as_resolved": "0.95 eV"}}}, "known_limit": "Our DFT code often warns that a k-mesh, which is shifted off Γ, lacks the crystal's symmetry. For 107 bulk crystals with that warning, the HSE06 gaps were within 0.1 eV of VASP's. Its effect on the slabs is untested.", "warnings": ["Nothing tests how far the two crystals would react in time, or whether this interface could be grown. Other faces, endings or oxygen contents can give very different values."], "caution": "Some of these results are doubtful; see the notes after them.", "substrate": {"formula": "ZnSe", "space_group": "F-43m", "lattice_lengths_A": [5.645, 5.645, 5.645], "face": "(110)", "cells_in_the_ending": 1, "outer_planes_before_relaxing": "ZnSe, ZnSe at 2.0 Å", "on_the_relaxed_bare_face": "each element's outermost atom lies at a depth of 0.0 Å for Se and 0.6 Å for Zn", "hse06_gap_eV": 2.34, "r2scan_rvv10_gap_without_spin_orbit_coupling_eV": 1.87, "spin_orbit_coupling_included": true, "bare_ionisation_energy_eV": 6.18, "bare_electron_affinity_eV": 3.84}, "film": {"formula": "Ca3PN", "space_group": "Pm-3m", "lattice_lengths_A": [4.697, 4.697, 4.697], "face": "(110)", "cells_in_the_ending": 1, "outer_planes_before_relaxing": "Ca, CaPN at 1.7 Å (the cut goes through a plane of Ca₂, and leaves it partly filled, with Ca)", "on_the_relaxed_bare_face": "each element's outermost atom lies at a depth of 0.0 Å for Ca, 1.0 Å for N and 1.3 Å for P", "note": "The lattice lengths are the unstrained crystal's, and the bare levels the strained film's.", "hse06_gap_eV": 1.62, "r2scan_rvv10_gap_without_spin_orbit_coupling_eV": 1.11, "spin_orbit_coupling_included": false, "bare_ionisation_energy_eV": 1.99, "bare_electron_affinity_eV": 0.37}, "fit": "3 cells of Ca₃PN(110) on 4 of ZnSe(110), with [1-11] along [1-10], in 90.1 Å² and 185 atoms; the film is strained by −1.9% and −1.9% in the plane and +1.0% along its normal", "values": {"valence_offset_eV": 2.04, "conduction_offset_eV": 1.32, "work_of_separation_J_per_m2": 0.91, "shortest_distance_across_A": 1.92, "interface_dipole_eV": -2.14, "alignment": "staggered (type II), with the lower conduction edge in ZnSe and the higher valence edge in Ca₃PN"}, "standard_errors": {"valence_offset_eV": 0.2, "conduction_offset_eV": 0.2, "interface_dipole_eV": 0.2}, "definitions": {"valence_offset_eV": "The film's valence edge less the substrate's.", "conduction_offset_eV": "The film's conduction edge less the substrate's.", "work_of_separation_J_per_m2": "The energy to part the interface into two relaxed slabs, with the film still strained.", "shortest_distance_across_A": "The shortest distance between an atom of the substrate and one of the film.", "interface_dipole_eV": "How far joining raises the film's levels against the substrate's, from where a common vacuum level puts them.", "standard_errors": "Rough allowances for tied endings, a field in a slab, charge in r²SCAN's bands or a semimetal's gap on the k-mesh. They aren't statistical, and leave out the method's own error."}, "search": ["the learned potential PET-MAD, with D3's dispersion, relaxed 32 placings, and has a work of separation of 1.01 J/m² for this one", "ZnSe ends, before relaxing and in one cell of its face, in ZnSe, ZnSe at 2.0 Å", "Ca₃PN ends, before relaxing and in one cell of its face, in Ca, CaPN at 1.7 Å (the cut goes through a plane of Ca₂, and leaves it partly filled, with Ca)"], "other_endings": [], "bonding": "shortest distance across 1.92 Å (N–Zn, the film's atom first); contacts within 1.17 times their covalent radii and 0.7 Å of both atoms' shortest: N–Zn 1.1 per nm² at 1.92 Å, P–Zn 2.2 per nm² at 2.43–2.46 Å, Ca–Se 8.9 per nm² at 2.83–3.29 Å, Ca–Zn 2.2 per nm² at 3.02–3.45 Å", "structure": {"cell_A": [[7.983, 0.0, 0.0], [0.0, 11.289, 0.0], [0.0, 0.0, 56.0]], "symbols": "Zn Se Zn Se Zn Se Zn Se Zn Se Zn Se Zn Se Zn Se Zn Se Zn Se Zn Se Zn Se Zn Se Zn Se Zn Se Zn Se Zn Se Zn Se Zn Se Zn Se Zn Se Zn Se Zn Se Zn Se Zn Se Zn Se Zn Se Zn Se Zn Se Zn Se Zn Se Zn Se Zn Se Zn Se Zn Se Zn Se Zn Se Zn Se Zn Se Zn Se Ca Ca P N Ca Ca Ca P N Ca Ca Ca P N Ca Ca Ca P N Ca Ca Ca P N Ca Ca Ca P N Ca Ca Ca P N Ca Ca Ca P N Ca Ca Ca P N Ca Ca Ca P N Ca Ca Ca P N Ca Ca Ca P N Ca Ca Ca P N Ca Ca Ca P N Ca Ca Ca P N Ca Ca Ca P N Ca Ca Ca P N Ca Ca Ca P N Ca Ca Ca P N Ca Ca Ca P N Ca Ca Ca P N Ca", "substrate_atoms": 80, "positions_from_the_learned_potential_A": [[1.99, 3.24, 7.43], [3.99, 4.36, 6.8], [0.0, 11.28, 8.87], [2.0, 1.41, 8.97], [2.0, 2.83, 10.97], [0.0, 4.25, 10.92], [0.0, 0.0, 12.93], [2.0, 1.41, 12.93], [2.0, 2.82, 14.93], [0.0, 4.23, 14.93], [0.0, 0.0, 16.93], [2.0, 1.41, 16.93], [2.0, 2.82, 18.92], [0.0, 4.23, 18.92], [0.04, 11.26, 20.95], [2.02, 1.42, 20.94], [1.93, 2.61, 23.05], [7.98, 4.16, 22.88], [6.83, 1.17, 26.83], [1.82, 1.38, 25.11], [1.99, 8.88, 7.43], [3.99, 10.0, 6.8], [0.0, 5.63, 8.87], [2.0, 7.05, 8.97], [2.0, 8.48, 10.97], [0.0, 9.9, 10.92], [0.0, 5.64, 12.93], [2.0, 7.06, 12.93], [2.0, 8.47, 14.93], [0.0, 9.88, 14.93], [0.0, 5.64, 16.93], [2.0, 7.06, 16.93], [2.0, 8.47, 18.92], [0.0, 9.88, 18.92], [7.95, 5.62, 20.87], [1.98, 7.01, 20.9], [1.99, 8.65, 22.66], [0.08, 10.01, 23.06], [0.25, 6.14, 24.09], [2.18, 7.27, 24.86], [5.98, 3.24, 7.43], [7.98, 4.36, 6.8], [3.99, 11.28, 8.87], [5.99, 1.41, 8.97], [5.99, 2.83, 10.97], [3.99, 4.25, 10.92], [3.99, 0.0, 12.93], [5.99, 1.41, 12.93], [5.99, 2.82, 14.93], [3.99, 4.23, 14.93], [3.99, 0.0, 16.93], [5.99, 1.41, 16.93], [5.99, 2.82, 18.92], [3.99, 4.23, 18.92], [4.01, 0.0, 20.93], [6.02, 1.4, 20.9], [5.95, 2.76, 22.91], [3.94, 4.17, 22.94], [3.84, 11.21, 25.29], [5.86, 1.15, 24.71], [5.98, 8.88, 7.43], [7.98, 10.0, 6.8], [3.99, 5.63, 8.87], [5.99, 7.05, 8.97], [5.99, 8.48, 10.97], [3.99, 9.9, 10.92], [3.99, 5.64, 12.93], [5.99, 7.06, 12.93], [5.99, 8.47, 14.93], [3.99, 9.88, 14.93], [3.99, 5.64, 16.93], [5.99, 7.06, 16.93], [5.99, 8.47, 18.92], [3.99, 9.88, 18.92], [3.98, 5.62, 20.88], [5.97, 7.05, 20.93], [6.07, 8.75, 22.67], [3.98, 9.94, 23.01], [4.18, 6.2, 24.12], [6.21, 7.3, 24.74], [3.99, 2.35, 49.2], [0.66, 1.89, 48.34], [6.17, 3.63, 47.82], [2.37, 3.5, 48.18], [0.78, 4.62, 46.59], [3.36, 2.79, 46.19], [6.28, 3.56, 44.74], [0.87, 1.73, 44.63], [7.55, 5.48, 44.74], [3.57, 2.65, 43.06], [0.91, 4.53, 43.06], [0.91, 1.71, 41.38], [6.23, 3.59, 41.38], [2.24, 3.59, 41.38], [0.91, 4.53, 39.71], [3.57, 2.65, 39.71], [6.23, 3.59, 38.03], [0.91, 1.71, 38.03], [7.56, 5.47, 38.03], [3.57, 2.65, 36.35], [0.91, 4.53, 36.35], [0.91, 1.71, 34.67], [6.23, 3.59, 34.67], [2.24, 3.59, 34.67], [0.91, 4.53, 32.99], [3.57, 2.65, 32.99], [6.54, 3.38, 31.33], [0.94, 1.67, 31.45], [7.54, 5.45, 31.32], [3.95, 3.38, 29.78], [0.9, 4.63, 29.51], [1.32, 1.74, 28.16], [6.52, 3.17, 28.2], [2.58, 3.71, 28.04], [4.01, 2.66, 26.57], [6.65, 6.12, 49.2], [3.32, 5.65, 48.34], [0.85, 7.39, 47.82], [5.03, 7.26, 48.18], [3.44, 8.39, 46.59], [6.02, 6.56, 46.19], [0.96, 7.32, 44.74], [3.53, 5.5, 44.63], [2.23, 9.24, 44.74], [6.23, 6.41, 43.06], [3.57, 8.29, 43.06], [3.57, 5.47, 41.38], [0.91, 7.35, 41.38], [4.9, 7.35, 41.38], [3.57, 8.29, 39.71], [6.23, 6.41, 39.71], [0.91, 7.35, 38.03], [3.57, 5.47, 38.03], [2.24, 9.23, 38.03], [6.23, 6.41, 36.35], [3.57, 8.29, 36.35], [3.57, 5.47, 34.67], [0.91, 7.35, 34.67], [4.9, 7.35, 34.67], [3.57, 8.29, 32.99], [6.23, 6.41, 32.99], [1.0, 7.28, 31.4], [3.53, 5.59, 31.6], [2.19, 9.27, 31.26], [6.03, 6.71, 29.99], [3.39, 8.37, 29.43], [2.95, 5.94, 27.38], [0.62, 7.4, 28.36], [4.89, 7.07, 28.03], [6.53, 5.79, 27.09], [1.33, 9.88, 49.2], [5.98, 9.41, 48.34], [3.51, 11.16, 47.82], [7.69, 11.02, 48.18], [6.1, 0.86, 46.59], [0.7, 10.32, 46.19], [3.62, 11.08, 44.74], [6.19, 9.26, 44.63], [4.89, 1.72, 44.74], [0.91, 10.17, 43.06], [6.23, 0.77, 43.06], [6.23, 9.23, 41.38], [3.57, 11.12, 41.38], [7.56, 11.12, 41.38], [6.23, 0.77, 39.71], [0.91, 10.17, 39.71], [3.57, 11.12, 38.03], [6.23, 9.23, 38.03], [4.9, 1.71, 38.03], [0.91, 10.17, 36.35], [6.23, 0.77, 36.35], [6.23, 9.23, 34.67], [3.57, 11.12, 34.67], [7.56, 11.12, 34.67], [6.23, 0.77, 32.99], [0.91, 10.17, 32.99], [3.4, 11.24, 31.22], [6.16, 9.3, 31.49], [4.9, 1.74, 31.27], [0.53, 9.96, 29.69], [6.03, 0.61, 29.53], [5.88, 9.08, 27.33], [3.58, 10.91, 27.78], [7.58, 10.99, 27.79], [1.1, 9.98, 26.31]], "relaxed_positions_A": [[1.99, 3.24, 7.43], [3.99, 4.36, 6.8], [0.0, 11.28, 8.87], [2.0, 1.41, 8.97], [2.0, 2.83, 10.97], [0.0, 4.25, 10.92], [0.0, 0.0, 12.93], [2.0, 1.41, 12.93], [2.0, 2.82, 14.93], [0.0, 4.23, 14.93], [0.0, 0.0, 16.93], [2.0, 1.41, 16.93], [2.0, 2.82, 18.92], [0.0, 4.23, 18.92], [0.04, 11.27, 20.97], [2.02, 1.42, 20.92], [1.93, 2.61, 23.06], [7.98, 4.14, 22.87], [6.81, 1.18, 26.88], [1.81, 1.36, 25.08], [1.99, 8.88, 7.43], [3.99, 10.0, 6.8], [0.0, 5.63, 8.87], [2.0, 7.05, 8.97], [2.0, 8.48, 10.97], [0.0, 9.9, 10.92], [0.0, 5.64, 12.93], [2.0, 7.06, 12.93], [2.0, 8.47, 14.93], [0.0, 9.88, 14.93], [0.0, 5.64, 16.93], [2.0, 7.06, 16.93], [2.0, 8.47, 18.92], [0.0, 9.88, 18.92], [7.95, 5.62, 20.88], [1.98, 7.01, 20.88], [2.0, 8.61, 22.69], [0.08, 9.99, 23.03], [0.21, 6.11, 24.12], [2.15, 7.24, 24.85], [5.98, 3.24, 7.43], [7.98, 4.36, 6.8], [3.99, 11.28, 8.87], [5.99, 1.41, 8.97], [5.99, 2.83, 10.97], [3.99, 4.25, 10.92], [3.99, 0.0, 12.93], [5.99, 1.41, 12.93], [5.99, 2.82, 14.93], [3.99, 4.23, 14.93], [3.99, 0.0, 16.93], [5.99, 1.41, 16.93], [5.99, 2.82, 18.92], [3.99, 4.23, 18.92], [4.01, 0.0, 20.96], [6.02, 1.4, 20.9], [5.96, 2.74, 22.95], [3.95, 4.16, 22.93], [3.83, 11.24, 25.34], [5.87, 1.13, 24.72], [5.98, 8.88, 7.43], [7.98, 10.0, 6.8], [3.99, 5.63, 8.87], [5.99, 7.05, 8.97], [5.99, 8.48, 10.97], [3.99, 9.9, 10.92], [3.99, 5.64, 12.93], [5.99, 7.06, 12.93], [5.99, 8.47, 14.93], [3.99, 9.88, 14.93], [3.99, 5.64, 16.93], [5.99, 7.06, 16.93], [5.99, 8.47, 18.92], [3.99, 9.88, 18.92], [3.98, 5.61, 20.89], [5.97, 7.05, 20.91], [6.07, 8.74, 22.68], [3.98, 9.93, 23.0], [4.16, 6.2, 24.12], [6.18, 7.29, 24.74], [3.99, 2.37, 49.27], [0.66, 1.91, 48.41], [6.17, 3.65, 47.89], [2.36, 3.52, 48.25], [0.77, 4.65, 46.65], [3.36, 2.82, 46.25], [6.27, 3.58, 44.8], [0.87, 1.75, 44.7], [7.55, 5.5, 44.81], [3.57, 2.67, 43.13], [0.9, 4.55, 43.13], [0.9, 1.73, 41.45], [6.23, 3.61, 41.45], [2.24, 3.61, 41.45], [0.9, 4.55, 39.77], [3.57, 2.67, 39.77], [6.23, 3.61, 38.09], [0.9, 1.73, 38.09], [7.56, 5.49, 38.09], [3.57, 2.67, 36.42], [0.9, 4.55, 36.42], [0.9, 1.73, 34.74], [6.23, 3.61, 34.74], [2.24, 3.61, 34.74], [0.9, 4.55, 33.06], [3.57, 2.67, 33.06], [6.5, 3.44, 31.43], [0.92, 1.69, 31.43], [7.54, 5.47, 31.36], [3.91, 3.35, 29.82], [0.88, 4.63, 29.57], [1.29, 1.76, 28.18], [6.48, 3.2, 28.2], [2.56, 3.72, 28.05], [3.99, 2.7, 26.58], [6.65, 6.14, 49.27], [3.32, 5.67, 48.41], [0.84, 7.42, 47.89], [5.03, 7.28, 48.25], [3.43, 8.41, 46.65], [6.02, 6.58, 46.25], [0.95, 7.34, 44.8], [3.53, 5.52, 44.7], [2.22, 9.27, 44.81], [6.23, 6.43, 43.13], [3.57, 8.31, 43.13], [3.57, 5.49, 41.45], [0.9, 7.37, 41.45], [4.9, 7.37, 41.45], [3.57, 8.31, 39.77], [6.23, 6.43, 39.77], [0.9, 7.37, 38.09], [3.57, 5.49, 38.09], [2.24, 9.26, 38.09], [6.23, 6.43, 36.42], [3.57, 8.31, 36.42], [3.57, 5.49, 34.74], [0.9, 7.37, 34.74], [4.9, 7.37, 34.74], [3.57, 8.31, 33.06], [6.23, 6.43, 33.06], [1.0, 7.29, 31.44], [3.53, 5.6, 31.63], [2.19, 9.29, 31.3], [6.02, 6.73, 30.05], [3.4, 8.42, 29.49], [2.95, 5.96, 27.47], [0.63, 7.45, 28.39], [4.9, 7.1, 28.07], [6.54, 5.84, 27.14], [1.33, 9.9, 49.27], [5.98, 9.43, 48.41], [3.51, 11.18, 47.89], [7.69, 11.05, 48.25], [6.1, 0.88, 46.65], [0.69, 10.34, 46.25], [3.61, 11.11, 44.8], [6.19, 9.28, 44.7], [4.88, 1.74, 44.81], [0.9, 10.2, 43.13], [6.23, 0.79, 43.13], [6.23, 9.26, 41.45], [3.57, 11.14, 41.45], [7.56, 11.14, 41.45], [6.23, 0.79, 39.77], [0.9, 10.2, 39.77], [3.57, 11.14, 38.09], [6.23, 9.26, 38.09], [4.9, 1.73, 38.09], [0.9, 10.2, 36.42], [6.23, 0.79, 36.42], [6.23, 9.26, 34.74], [3.57, 11.14, 34.74], [7.56, 11.14, 34.74], [6.23, 0.79, 33.06], [0.9, 10.2, 33.06], [3.41, 11.25, 31.36], [6.14, 9.33, 31.51], [4.89, 1.76, 31.32], [0.53, 10.0, 29.78], [6.05, 0.65, 29.62], [5.91, 9.11, 27.42], [3.61, 10.96, 27.78], [7.59, 10.99, 27.83], [1.13, 9.94, 26.43]], "largest_force_eV_per_A": 0.073}, "notes_on_the_results": {"warnings": ["Alone, the slab of Ca₃PN has states deep in its gap, as a face that isn't fully reconstructed does. Its bare levels, the dipole and the work may therefore be far from a real surface's, and so may the line-up where the crystals hardly bond.", "In r²SCAN's narrower gaps the two crystals' bands overlap, so charge that passes between them may make the offsets too small.", "The joined cell has rearranged, moving an atom of Zn in ZnSe by 2.6 Å, and another search could end elsewhere.", "The crystals have begun to react or mix, and the values include that. These atoms have lost at least half of their shortest bonds to their own crystal, and are bonded to the other: 1 Zn of ZnSe (from Se to N)."]}, "run_times": ["structure search with the learned potential PET-MAD and D3 (185 atoms): 431 s on 16 vCPUs (AMD EPYC).", "r²SCAN+rVV10 potentials and edges of a bulk crystal in our DFT code, 2 runs (2 to 5 atoms): 4 to 5 s each on 16 vCPUs (AMD EPYC, Intel Xeon).", "HSE06 band edges of a bulk crystal in our DFT code, 2 runs (2 to 5 atoms): 6 to 7 s each on 16 vCPUs (AMD EPYC).", "r²SCAN+rVV10 relaxation of a slab in our DFT code, 2 runs (80 to 185 atoms): 51 to 1,577 s each on 16 vCPUs (AMD EPYC, Intel Xeon).", "r²SCAN+rVV10 single point of a slab in our DFT code, 2 runs (80 to 185 atoms): 42 to 1,111 s each on 16 vCPUs (AMD EPYC, Intel Xeon).", "r²SCAN+rVV10 relaxation of a slab in our DFT code (105 atoms): 798 s on 16 vCPUs (Intel Xeon).", "r²SCAN+rVV10 single point of a slab in our DFT code (105 atoms): 348 s on 16 vCPUs (Intel Xeon)."]}